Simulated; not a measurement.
{"formula": "Rb3Al2P3", "space_group": "P2_1/m", "property": "band gap", "method": {"name": "HSE06, without phonons or spin–orbit coupling, but for the values that name the coupling", "program": "dft", "known_error": "In our tests on 150 semiconductors to which it gave 1 to 4 eV, HSE06 missed the measured gap by 0.3 eV on average, and was up to about 1 eV too narrow in ionic ones."}, "notes": ["Coordinates of k are in the reciprocal axes of the conventional cell."], "structure": {"cell": {"a": 7.591, "b": 5.818, "c": 10.368, "beta": 109.83}, "sites": [["Rb", "2e", 0.0261, 0.25, 0.1467], ["Rb", "2e", 0.3554, 0.25, 0.9397], ["Rb", "2e", 0.9624, 0.25, 0.5912], ["Al", "4f", 0.4861, 0.4999, 0.3473], ["P", "2e", 0.3247, 0.25, 0.4652], ["P", "2e", 0.6682, 0.25, 0.2666], ["P", "2e", 0.7211, 0.25, 0.814]], "relaxed_in": "r²SCAN+rVV10", "starting_structure": "a guess, made by putting other elements into another crystal's structure, and relaxing or resizing it with learned potentials"}, "values": {"band_gap_eV": 2.36, "gap_type": "indirect, but nearly direct", "valence_top_at": "Γ", "conduction_bottom_at": "zone-boundary point k = (0.5, 0, 0)", "least_direct_gap_eV": 2.38, "least_direct_gap_at": "zone-boundary point k = (0.5, 0, 0)", "band_gap_with_spin_orbit_eV": 2.36}, "ground_state": {"method": "r²SCAN+rVV10", "program": "dft", "energy_above_hull_meV_per_atom": 0, "band_gap_eV": 1.94, "magnetic_order": "none"}, "notes_on_the_results": {"notes": ["Spin–orbit coupling doesn't change the gap in r²SCAN on this structure, and so is taken not to change HSE06's."]}, "run_times": {"this_property": ["HSE06 single point with band energies (16 atoms, 24 k-points, bands at 6 k-points): 26 s on 16 vCPUs (Intel Xeon).", "r²SCAN single point (16 atoms, 24 k-points): 5 s on 4 vCPUs (AMD EPYC).", "r²SCAN single point (16 atoms, 96 k-points): 11 s on 16 vCPUs (Intel Xeon).", "r²SCAN single point with band energies (16 atoms, 24 k-points, bands at 64 k-points): 6 s on 16 vCPUs (AMD EPYC).", "r²SCAN single point with band energies (16 atoms, 24 k-points, bands at 21 k-points): 8 s on 4 vCPUs (AMD EPYC).", "r²SCAN+SOC single point with band energies (16 atoms, 24 k-points, with a search for the band edges over many further k-points): 16 s on 16 vCPUs (Intel Xeon).", "Together these used 17 vCPU-minutes.", "Of these, the runs added for a study of the band edges with spin–orbit coupling (methods run: r²SCAN, r²SCAN+SOC) used 9.7 vCPU-minutes.", "A calculation may also rest on runs that weren't added for it."]}}